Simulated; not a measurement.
{"material": "Fm-3m PrH₂(110) on Fm-3m PbS(100)", "family": "metals on semiconductors and insulators", "design": {"substrate": "PbS", "film": "PrH2", "fit": 1}, "method": "One abrupt interface between two stoichiometric slabs in vacuum, at 0 K, with the film strained to the substrate. Indices are on the axes of each space group's standard setting. Each crystal was relaxed beforehand in r²SCAN+rVV10 in VASP. The learned potential PET-MAD ranked its faces and endings, and with D3 chose the arrangement, and but for magnetic metals and some other magnets set the film's thinning and inner displacements and each slab's far face, which DFT holds as they are. r²SCAN+rVV10 in our DFT code (PAW, 480 eV, dipole correction) relaxed up to 6 Å on each side of the interface, and the same atoms of each slab alone, for up to three pairs of endings. The values are those of the pair with the highest work of separation less the cost of its two cuts, which is the potential's less what the bare slabs gain in DFT. Band edges are those of the unstrained bulk crystals in HSE06, plus any spin–orbit shift, lined up by the atoms' potentials in each slab's middle, and followed to the interface along any field there. The spin–orbit shifts of PbS are HSE06's own, on that build. They're how far the whole zone's edges move, against the mean potential, when the coupling is turned on.", "check_against_measurements": {"summary": "The barriers were compared with published measurements on 249 pairs, whatever face was measured and with a pair's two barriers related by its measured gap, and were 0.45 eV off for electrons and 0.53 for holes (root mean square), with the largest misses on wide gaps. Their differences between two substrates under one metal beat predicting none, though for electrons only narrowly without the gaps of over 5 eV, but those between two metals on one substrate didn't: they were 0.44 eV off against 0.38, though 70% of those measured at 0.2 eV or more had the right sign. The works were compared with those of 62 pairs, mostly from liquid drops on ceramics or glass and then raised by 28% (the median by which the solid metals' calculated surface energies exceed their liquids' measured surface tensions), and were 0.76 J/m² too high on average, most of all on nitrides, SiC and diamond, and their differences were worse than predicting none (1.04 against 0.54 J/m²). The dipole is unchecked. Where two metals' barriers were calculated to differ by 0.65 eV or more, the measured difference was typically a third of that, so a ranking of metals is the calculation's, and may not hold in real contacts. The 25 electron barriers that were calculated at 0.6 eV or less, with 1.5 eV or more for holes, were 0.5 eV too low on average. About a fifth of the library was added after this comparison: most of its magnets, ordered alloys and semimetals, every crystal of over 24 atoms, and those with Pr, Nd or a noble gas. Eleven electron barriers with those metals, seven of them Cr's, were then 0.77 eV off, or 0.43 without Cr on BN, which was 2.2 eV too low. Three more were stopped unfinished.", "properties": {"electron barrier": {"bar": "missed, with an error in a change of substrate of 0.63 eV, against a bar of 0.40 and 1.31 for predicting no change", "least_change_taken_as_resolved": "0.65 eV"}, "hole barrier": {"bar": "missed, with an error in a change of substrate of 0.80 eV, against a bar of 0.40 and 1.71 for predicting no change", "least_change_taken_as_resolved": "0.8 eV"}}, "failed": {"a barrier's change between two metals on one substrate": "an error of 0.44 eV, against a bar of 0.40 and 0.38 for predicting no change", "work of separation": "an error in a change of 1.04 J/m², against a bar of 0.45 and 0.54 for predicting no change"}}, "known_limit": "Against measurements of liquid metals on crystals with a gap, this method's works of separation did worse than predicting no change. They are those of ideal, clean faces, and can be many times the measured ones, above all on diamond, SiC and nitrides. Our DFT code often warns that a k-mesh, which is shifted off Γ, lacks the crystal's symmetry. For 107 bulk crystals with that warning, the HSE06 gaps were within 0.1 eV of VASP's. Its effect on the slabs is untested.", "warnings": ["The 4f electrons of Pr are held in the core, as for a trivalent atom, by pslibrary's PAW files with an added f projector that was set by agreement with VASP.", "Nothing tests how far the two crystals would react in time, or whether this interface could be grown. Other faces, endings or oxygen contents can give very different values."], "caution": "Some of these results are doubtful; see the notes after them.", "substrate": {"formula": "PbS", "space_group": "Fm-3m", "lattice_lengths_A": [5.944, 5.944, 5.944], "face": "(100)", "cells_in_the_ending": 1, "outer_planes_before_relaxing": "PbS, PbS at 3.0 Å", "on_the_relaxed_bare_face": "each element's outermost atom lies at a depth of 0.0 Å for Pb and 0.0 Å for S", "hse06_gap_eV": 0.3, "r2scan_rvv10_gap_without_spin_orbit_coupling_eV": 0.59, "spin_orbit_coupling_included": true, "bare_ionisation_energy_eV": 4.4, "bare_electron_affinity_eV": 4.1}, "film": {"formula": "PrH2", "space_group": "Fm-3m", "lattice_lengths_A": [5.542, 5.542, 5.542], "face": "(110)", "cells_in_the_ending": 1, "outer_planes_before_relaxing": "PrH₂, PrH₂ at 2.0 Å", "on_the_relaxed_bare_face": "each element's outermost atom lies at a depth of 0.0 Å for H and 0.2 Å for Pr", "note": "The lattice lengths are the unstrained crystal's, and the bare levels the strained film's.", "bare_work_function_eV": 1.87}, "fit": "5 cells of PrH₂(110) on 6 of PbS(100), with [1-11] along [01-3], in 106.0 Å² and 186 atoms; the film is strained by +1.8% and −4.1% in the plane and −0.1% along its normal", "values": {"electron_barrier_eV": null, "hole_barrier_eV": null, "work_of_separation_J_per_m2": 1.25, "shortest_distance_across_A": 2.79, "interface_dipole_eV": null}, "standard_errors": {"electron_barrier_eV": null, "hole_barrier_eV": null, "interface_dipole_eV": null}, "definitions": {"electron_barrier_eV": "The substrate's conduction edge less the Fermi level.", "hole_barrier_eV": "The Fermi level less the substrate's valence edge.", "work_of_separation_J_per_m2": "The energy to part the interface into two relaxed slabs, with the film still strained.", "shortest_distance_across_A": "The shortest distance between an atom of the substrate and one of the film.", "interface_dipole_eV": "How far joining raises the film's levels against the substrate's, from where a common vacuum level puts them.", "standard_errors": "Rough allowances for tied endings, a field in a slab, charge in r²SCAN's bands or a semimetal's gap on the k-mesh. They aren't statistical, and leave out the method's own error."}, "search": ["the learned potential PET-MAD, with D3's dispersion, relaxed 32 placings, and has a work of separation of 1.49 J/m² for this one", "PbS ends, before relaxing and in one cell of its face, in PbS, PbS at 3.0 Å", "PrH₂ ends, before relaxing and in one cell of its face, in PrH₂, PrH₂ at 2.0 Å", "the potential has no spin, and was given La in place of Pr"], "other_endings": [], "bonding": "shortest distance across 2.79 Å (Pr–S, the film's atom first); contacts within 1.17 times their covalent radii and 0.7 Å of both atoms' shortest: Pr–S 10.4 per nm² at 2.79–3.00 Å, Pr–Pb 1.9 per nm² at 3.36–3.51 Å", "structure": {"cell_A": [[4.203, 8.407, 0.0], [-8.407, 8.407, 0.0], [0.0, 0.0, 48.0]], "symbols": "Pb S Pb S Pb S Pb S Pb S Pb S Pb S Pb S Pb S Pb S Pb S Pb S Pb S Pb S Pb S Pb S Pb S Pb S Pb S Pb S Pb S Pb S Pb S Pb S Pb S Pb S Pb S Pb S Pb S Pb S Pb S Pb S Pb S Pb S Pb S Pb S Pb S Pb S Pb S Pb S Pb S Pb S Pb S Pb S Pb S Pb S Pb S Pb S Pr H H Pr H H Pr H H Pr H H Pr H H Pr H H Pr H H Pr H H Pr H H Pr H H Pr H H Pr H H Pr H H Pr H H Pr H H Pr H H Pr H H Pr H H Pr H H Pr H H Pr H H Pr H H Pr H H Pr H H Pr H H Pr H H Pr H H Pr H H Pr H H Pr H H", "substrate_atoms": 96, "positions_from_the_learned_potential_A": [[-2.1, 6.31, 7.21], [-4.2, 4.21, 7.25], [-4.2, 4.2, 10.03], [-2.1, 6.3, 9.99], [-2.1, 6.3, 13.14], [-4.2, 4.2, 13.14], [-4.2, 4.2, 16.11], [-2.1, 6.3, 16.11], [-2.1, 6.3, 19.08], [-4.2, 4.2, 19.08], [-4.2, 4.2, 22.05], [-2.1, 6.3, 22.05], [-2.11, 6.3, 25.0], [-0.04, 12.57, 25.12], [-3.95, 4.17, 27.96], [-2.34, 5.98, 30.07], [-2.1, 10.51, 7.21], [-4.2, 8.41, 7.25], [-4.2, 8.4, 10.03], [-2.1, 10.51, 9.99], [-2.1, 10.51, 13.14], [-4.2, 8.41, 13.14], [-4.2, 8.41, 16.11], [-2.1, 10.51, 16.11], [-2.1, 10.51, 19.08], [-4.2, 8.41, 19.08], [-4.2, 8.41, 22.05], [-2.1, 10.51, 22.05], [-2.01, 10.43, 24.98], [-4.31, 8.42, 25.05], [-4.06, 8.31, 27.72], [-2.16, 10.32, 28.0], [-6.3, 6.31, 7.21], [-4.2, 12.62, 7.25], [-4.2, 12.61, 10.03], [-6.3, 6.3, 9.99], [-6.3, 6.3, 13.14], [-4.2, 12.61, 13.14], [-4.2, 12.61, 16.11], [-6.3, 6.3, 16.11], [-2.1, 14.71, 19.08], [-4.2, 12.61, 19.08], [-4.2, 12.61, 22.05], [-6.3, 6.3, 22.05], [-2.13, 14.64, 25.01], [-4.17, 12.52, 25.18], [-4.17, 12.1, 27.82], [-1.95, 14.34, 28.31], [-6.3, 10.51, 7.21], [-8.4, 8.41, 7.25], [-8.4, 8.4, 10.03], [-6.3, 10.51, 9.99], [-6.3, 10.51, 13.14], [0.0, 0.0, 13.14], [-0.0, 0.0, 16.11], [-6.3, 10.51, 16.11], [-6.3, 10.51, 19.08], [-0.0, 0.0, 19.08], [-0.0, 0.0, 22.05], [-6.3, 10.51, 22.05], [-6.43, 10.54, 25.02], [-8.4, 8.4, 25.1], [4.03, 8.18, 27.9], [-6.08, 10.1, 27.98], [2.11, 6.31, 7.21], [0.01, 4.21, 7.25], [0.0, 4.2, 10.03], [2.11, 6.3, 9.99], [2.1, 6.3, 13.14], [-0.0, 4.2, 13.14], [-0.0, 4.2, 16.11], [2.1, 6.3, 16.11], [2.1, 6.3, 19.08], [-0.0, 4.2, 19.08], [-0.0, 4.2, 22.05], [2.1, 6.3, 22.05], [1.97, 6.37, 25.18], [-0.04, 4.28, 24.97], [-0.88, 5.26, 27.74], [2.01, 6.15, 30.07], [-2.1, 2.1, 7.21], [0.01, 8.41, 7.25], [0.0, 8.4, 10.03], [-2.1, 2.1, 9.99], [-2.1, 2.1, 13.14], [-0.0, 8.41, 13.14], [-0.0, 8.41, 16.11], [-2.1, 2.1, 16.11], [2.1, 10.51, 19.08], [-0.0, 8.41, 19.08], [-0.0, 8.41, 22.05], [2.1, 10.51, 22.05], [-2.04, 2.11, 25.0], [0.03, 8.43, 24.97], [0.87, 7.77, 27.94], [-1.09, 2.35, 28.19], [1.51, 6.83, 40.54], [-0.8, 7.24, 40.79], [-4.59, 14.82, 40.79], [-3.96, 13.55, 38.74], [2.12, 5.61, 38.71], [0.9, 8.05, 38.71], [1.51, 6.83, 36.69], [2.53, 9.0, 36.71], [0.49, 4.66, 36.71], [-3.98, 13.54, 34.67], [2.11, 5.66, 34.77], [0.84, 8.05, 34.68], [1.49, 6.76, 32.74], [2.53, 8.94, 32.69], [-4.51, 14.84, 32.7], [-3.87, 13.6, 30.75], [-5.56, 12.85, 32.97], [0.45, 8.61, 31.66], [-1.01, 11.88, 40.54], [-3.32, 12.28, 40.79], [-2.91, 3.06, 40.79], [1.93, 10.19, 38.74], [-0.41, 10.65, 38.71], [-1.62, 13.09, 38.71], [-1.01, 11.87, 36.69], [-4.2, 5.63, 36.71], [-2.03, 9.7, 36.71], [1.92, 10.17, 34.73], [-0.43, 10.6, 34.71], [-1.61, 13.11, 34.69], [-0.97, 11.84, 32.7], [-4.22, 5.58, 32.69], [-2.86, 2.88, 32.63], [1.93, 10.02, 30.63], [-0.32, 10.71, 30.7], [-1.59, 13.18, 30.98], [-7.74, 8.51, 40.54], [2.57, 8.92, 40.79], [-5.43, 8.1, 40.79], [-4.8, 6.83, 38.74], [-7.13, 7.29, 38.71], [0.06, 1.32, 38.71], [-7.74, 8.51, 36.69], [-6.72, 10.68, 36.71], [-4.55, 14.75, 36.71], [-4.76, 6.86, 34.66], [-7.12, 7.28, 34.71], [0.07, 1.38, 34.73], [-7.76, 8.57, 32.74], [-6.75, 10.7, 32.48], [-5.5, 8.12, 32.71], [-4.87, 6.89, 30.78], [-7.16, 7.31, 30.89], [0.04, 1.28, 30.78], [-1.85, 5.15, 40.54], [-4.16, 5.56, 40.79], [0.45, 4.74, 40.79], [1.09, 3.46, 38.74], [-1.25, 3.93, 38.71], [-2.47, 6.37, 38.71], [-1.85, 5.15, 36.69], [-0.84, 7.32, 36.71], [-2.87, 2.98, 36.71], [1.16, 3.49, 34.6], [-1.2, 3.89, 34.7], [-2.44, 6.28, 34.69], [-1.85, 5.06, 32.66], [-0.83, 7.17, 32.68], [0.45, 4.64, 32.55], [1.03, 3.34, 30.12], [-1.03, 3.46, 31.14], [-3.28, 7.76, 32.85], [-4.37, 10.2, 40.54], [-6.68, 10.6, 40.79], [-2.07, 9.78, 40.79], [-1.43, 8.51, 38.74], [-3.77, 8.97, 38.71], [-4.99, 11.41, 38.71], [-4.37, 10.19, 36.69], [-3.36, 12.36, 36.71], [-5.39, 8.02, 36.71], [-1.51, 8.47, 34.6], [-3.81, 9.06, 34.71], [-4.94, 11.35, 34.71], [-4.38, 10.22, 32.63], [-3.26, 12.33, 32.67], [-2.01, 9.74, 32.53], [-1.49, 8.67, 30.4], [-3.8, 9.0, 30.64], [-5.03, 11.54, 30.69]], "relaxed_positions_A": [[-2.1, 6.31, 7.21], [-4.2, 4.21, 7.25], [-4.2, 4.2, 10.03], [-2.1, 6.3, 9.99], [-2.1, 6.3, 13.14], [-4.2, 4.2, 13.14], [-4.2, 4.2, 16.11], [-2.1, 6.3, 16.11], [-2.1, 6.3, 19.08], [-4.2, 4.2, 19.08], [-4.2, 4.2, 22.05], [-2.1, 6.3, 22.05], [-2.09, 6.27, 25.03], [-0.02, 12.57, 25.08], [-4.04, 4.15, 27.93], [-2.41, 6.12, 29.96], [-2.1, 10.51, 7.21], [-4.2, 8.41, 7.25], [-4.2, 8.4, 10.03], [-2.1, 10.51, 9.99], [-2.1, 10.51, 13.14], [-4.2, 8.41, 13.14], [-4.2, 8.41, 16.11], [-2.1, 10.51, 16.11], [-2.1, 10.51, 19.08], [-4.2, 8.41, 19.08], [-4.2, 8.41, 22.05], [-2.1, 10.51, 22.05], [-2.0, 10.41, 24.98], [-4.27, 8.39, 24.96], [-3.92, 8.14, 27.65], [-1.98, 10.33, 27.94], [-6.3, 6.31, 7.21], [-4.2, 12.62, 7.25], [-4.2, 12.61, 10.03], [-6.3, 6.3, 9.99], [-6.3, 6.3, 13.14], [-4.2, 12.61, 13.14], [-4.2, 12.61, 16.11], [-6.3, 6.3, 16.11], [-2.1, 14.71, 19.08], [-4.2, 12.61, 19.08], [-4.2, 12.61, 22.05], [-6.3, 6.3, 22.05], [-2.12, 14.64, 25.04], [-4.16, 12.5, 25.21], [-4.05, 12.04, 27.87], [-1.77, 14.46, 28.14], [-6.3, 10.51, 7.21], [-8.4, 8.41, 7.25], [-8.4, 8.4, 10.03], [-6.3, 10.51, 9.99], [-6.3, 10.51, 13.14], [0.0, 0.0, 13.14], [0.0, 0.0, 16.11], [-6.3, 10.51, 16.11], [-6.3, 10.51, 19.08], [0.0, 0.0, 19.08], [0.0, 0.0, 22.05], [-6.3, 10.51, 22.05], [-6.4, 10.51, 25.1], [-8.41, 8.38, 25.05], [4.02, 8.11, 27.87], [-5.95, 10.08, 27.94], [2.11, 6.31, 7.21], [0.01, 4.21, 7.25], [0.0, 4.2, 10.03], [2.11, 6.3, 9.99], [2.1, 6.3, 13.14], [0.0, 4.2, 13.14], [0.0, 4.2, 16.11], [2.1, 6.3, 16.11], [2.1, 6.3, 19.08], [0.0, 4.2, 19.08], [0.0, 4.2, 22.05], [2.1, 6.3, 22.05], [1.96, 6.36, 25.22], [-0.03, 4.24, 24.97], [-0.84, 5.23, 27.83], [1.97, 5.89, 29.9], [-2.1, 2.1, 7.21], [0.01, 8.41, 7.25], [0.0, 8.4, 10.03], [-2.1, 2.1, 9.99], [-2.1, 2.1, 13.14], [0.0, 8.41, 13.14], [0.0, 8.41, 16.11], [-2.1, 2.1, 16.11], [2.1, 10.51, 19.08], [0.0, 8.41, 19.08], [0.0, 8.41, 22.05], [2.1, 10.51, 22.05], [-2.02, 2.09, 25.06], [0.05, 8.42, 24.95], [0.87, 7.78, 28.05], [-1.0, 2.26, 28.14], [1.49, 6.86, 40.33], [-0.82, 7.27, 40.58], [-4.61, 14.85, 40.57], [-3.98, 13.58, 38.53], [2.1, 5.64, 38.49], [0.88, 8.07, 38.49], [1.49, 6.85, 36.47], [2.51, 9.02, 36.49], [0.47, 4.68, 36.49], [-3.99, 13.57, 34.53], [2.1, 5.67, 34.6], [0.83, 8.08, 34.52], [1.45, 6.79, 32.57], [2.5, 8.98, 32.57], [-4.59, 14.89, 32.62], [-3.91, 13.59, 30.84], [-5.49, 12.82, 32.74], [0.61, 8.41, 31.18], [-1.03, 11.9, 40.33], [-3.34, 12.31, 40.58], [-2.93, 3.08, 40.57], [1.91, 10.22, 38.53], [-0.43, 10.68, 38.49], [-1.64, 13.12, 38.49], [-1.03, 11.9, 36.47], [-4.22, 5.66, 36.49], [-2.05, 9.73, 36.49], [1.9, 10.21, 34.59], [-0.42, 10.61, 34.57], [-1.65, 13.15, 34.59], [-0.99, 11.91, 32.64], [-4.19, 5.6, 32.58], [-2.88, 2.99, 32.54], [1.92, 10.14, 30.58], [-0.32, 10.75, 30.7], [-1.64, 13.18, 30.85], [-7.76, 8.54, 40.33], [2.54, 8.95, 40.58], [-5.45, 8.13, 40.57], [-4.82, 6.85, 38.53], [-7.15, 7.32, 38.49], [0.04, 1.35, 38.49], [-7.76, 8.53, 36.47], [-6.74, 10.7, 36.49], [-4.57, 14.77, 36.49], [-4.8, 6.87, 34.52], [-7.13, 7.28, 34.6], [0.03, 1.41, 34.59], [-7.8, 8.56, 32.67], [-6.75, 10.65, 32.41], [-5.55, 8.18, 32.63], [-4.95, 6.91, 30.8], [-7.22, 7.31, 30.8], [-0.03, 1.26, 30.79], [-1.87, 5.18, 40.33], [-4.18, 5.58, 40.58], [0.43, 4.76, 40.57], [1.07, 3.49, 38.53], [-1.27, 3.95, 38.49], [-2.49, 6.39, 38.49], [-1.87, 5.17, 36.47], [-0.86, 7.34, 36.49], [-2.89, 3.0, 36.49], [1.12, 3.51, 34.46], [-1.22, 3.91, 34.54], [-2.48, 6.34, 34.57], [-1.82, 5.12, 32.56], [-0.86, 7.27, 32.53], [0.44, 4.7, 32.55], [1.09, 3.16, 30.09], [-1.02, 3.61, 30.97], [-3.29, 7.8, 32.71], [-4.4, 10.22, 40.33], [-6.7, 10.63, 40.58], [-2.09, 9.81, 40.57], [-1.45, 8.53, 38.53], [-3.79, 9.0, 38.49], [-5.01, 11.44, 38.49], [-4.39, 10.22, 36.47], [-3.38, 12.39, 36.49], [-5.41, 8.05, 36.49], [-1.51, 8.5, 34.48], [-3.81, 9.03, 34.61], [-4.98, 11.42, 34.6], [-4.41, 10.23, 32.59], [-3.26, 12.29, 32.62], [-2.03, 9.83, 32.49], [-1.52, 8.75, 30.42], [-3.89, 9.03, 30.6], [-4.96, 11.49, 30.63]], "largest_force_eV_per_A": 0.039}, "notes_on_the_results": {"warnings": ["Spin–orbit coupling may close or invert PbS's gap, so its edges may be out by a few tenths of an eV.", "The Fermi level has reached r²SCAN's own conduction band, whose carriers hold it back, so the barriers are less sure. The edges are read just behind the relaxed atoms.", "The joined cell has rearranged, moving an atom of S in PbS by 2.0 Å and an atom of H in PrH₂ by 2.7 Å, and another search could end elsewhere.", "The comparison with measurements had no search of the whole zone, and took every spin–orbit shift from r²SCAN, so it doesn't test how the edges of PbS are found here."], "why_null": "Values of electron_barrier_eV, hole_barrier_eV and interface_dipole_eV that aren't known to be sound are left out."}, "run_times": ["structure search with the learned potential PET-MAD and D3 (186 atoms): 454 s on 16 vCPUs (Intel Xeon).", "r²SCAN+rVV10 potentials and edges of a bulk crystal in our DFT code (2 atoms): 5 s on 16 vCPUs (AMD EPYC).", "HSE06 band edges of a bulk crystal in our DFT code (2 atoms): 8 s on 16 vCPUs (AMD EPYC).", "r²SCAN+rVV10 relaxation of a slab in our DFT code, 3 runs (90 to 186 atoms): 41 to 828 s each on 16 vCPUs (AMD EPYC).", "r²SCAN+rVV10 single point of a slab in our DFT code (186 atoms): 318 s on 60 vCPUs (Intel Xeon).", "r²SCAN+rVV10 single point of a slab in our DFT code, 2 runs (90 to 96 atoms): 53 to 100 s each on 16 vCPUs (AMD EPYC, Intel Xeon).", "HSE06 band edges of PbS, at listed points and over the zone, in our DFT code (2 atoms): 9 s on 16 vCPUs (AMD EPYC).", "HSE06 band edges of PbS over the zone, without and with spin–orbit coupling, each started from r²SCAN, in our DFT code (2 atoms): 54 s on 16 vCPUs (Intel Xeon)."]}